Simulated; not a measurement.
{"formula": "RaPb4Se5", "space_group": "Immm", "property": "band gap", "method": {"name": "HSE06, without phonons or spin–orbit coupling, but for the values that name the coupling", "program": "dft", "known_error": "In our tests on 56 compounds of Tl, Pb or Bi, HSE06 without spin–orbit coupling missed the measured gap by 0.5 eV on average, and was usually too wide."}, "notes": ["HSE06's band edges were sought on its k-mesh, at points where the ground state's bands lie at or near their edges, and where its own levels pointed to a narrower gap. So a place that symmetry doesn't fix is usually taken from those bands, and is only rough.", "The change that spin–orbit coupling makes to the gap is from HSE06 made self-consistent with it.", "The gap with the coupling is the one to compare with measurement.", "In our tests on 16 gaps under 4 eV, HSE06 with the coupling was 0.2 eV narrower than measured on average, and it can be 1 eV narrower in an ionic crystal.", "Coordinates of k are in the reciprocal axes of the conventional cell.", "The remaining notes are on the crystal's structure and ground state.", "Nearly all the compounds of Ra from which the hull is built are copies of like elements' compounds, so a missing competing phase is likelier than usual."], "values": {"band_gap_eV": 1.49, "gap_type": "indirect", "valence_top_at": "zone-boundary point k = (0.5, 0.5, 0.5)", "conduction_bottom_at": "near k = (0, 0.44, 0.99)", "least_direct_gap_eV": 1.55, "least_direct_gap_at": "near k = (0, 0.47, 0)", "band_gap_with_spin_orbit_eV": 0.8, "least_direct_gap_with_spin_orbit_eV": 0.83}, "structure": {"cell": {"a": 4.417, "b": 6.303, "c": 22.273}, "sites": [["Ra", "2a", 0, 0, 0], ["Pb", "4i", 0, 0, 0.2035], ["Pb", "4i", 0, 0, 0.3971], ["Se", "2d", 0.5, 0, 0.5], ["Se", "4j", 0.5, 0, 0.1106], ["Se", "4j", 0.5, 0, 0.3031]], "relaxed_in": "r²SCAN+rVV10", "starting_structure": "a guess, made by putting other elements into another crystal's structure, with its cell estimated from like compounds, by learned potentials and a fit to DFT's volumes"}, "ground_state": {"method": "r²SCAN+rVV10", "program": "dft", "energy_above_hull_meV_per_atom": 28, "band_gap_eV": 1.27, "band_gap_with_spin_orbit_eV": 0.61, "magnetic_order": "none"}, "run_times": {"this_property": ["HSE06 single point with band energies (10 atoms, 64 k-points, bands at 5 k-points): 39 s on 32 vCPUs (Intel Xeon).", "HSE06 single point with band energies (10 atoms, 15 k-points, bands at 4 k-points): 22 s on 16 vCPUs (Intel Xeon).", "HSE06+SOC single point with band energies (10 atoms, 15 k-points, bands at 4 k-points): 10 min on 32 vCPUs (Intel Xeon).", "Together these used 5.8 vCPU-hours."]}}